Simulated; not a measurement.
{"series": "Diffusion of Mo along grain boundaries of Ir (fcc)", "what_changes": "the boundary", "about": "These values are gathered from the members' own records, and the series may have further members that aren't given here. A pair of members is compared in the methods that have both. The methods disagree on it if two put it in opposite orders, each by more than any stated margin, and it's otherwise too close to tell if one is within that margin. Signs are counted likewise. A percentage is null where the mean size is within the margin. Agreement between methods doesn't show that they're right.", "quantities": [{"quantity": "activation energy in the easiest direction, in eV", "methods_and_checks": ["r²SCAN forms and saddles in the DFT code, from a learned potential's search, with the other methods as single points on those structures, scaled to their own lattices. They're at 0 K, with one defect in a small periodic cell. Each activation energy counts from the lowest state in its own cell, so a boundary that binds the mover can have a higher one than the crystal and still carry more. H, B, C, N and O were made to travel only as interstitials. This sort missed its lab check, of activation energies in metals. Differences between guests in one metal were off by 0.41 eV, or 148% of their measured size. Differences between metals' self-diffusion were off by 0.50 eV, or 54% of their measured size. Most guests' measurements are of the triple product, which includes segregation, and were compared with the route's top over the guest in the perfect crystal. The median of three of our higher-energy boundaries stood for a polycrystal. Each was taken in its easiest direction, though a real polycrystal needs the harder ones too."], "members": [{"member": "Σ3 (111)[1-10] symmetric tilt boundary", "r²SCAN": 3.84, "PBEsol": 4.19, "RPBE": 3.65}, {"member": "Σ11 (113)[1-10] symmetric tilt boundary", "r²SCAN": 2.78, "PBEsol": 3.05, "RPBE": 2.64}, {"member": "Σ3 (112)[1-10] symmetric tilt boundary", "r²SCAN": 3.43, "PBEsol": 3.64, "RPBE": 3.16}, {"member": "Σ9 (221)[1-10] symmetric tilt boundary", "r²SCAN": 3.18, "PBEsol": 3.38, "RPBE": 2.98}, {"member": "Σ5 (001) twist boundary", "r²SCAN": 2.88, "PBEsol": 3.1, "RPBE": 2.72}, {"member": "Σ7 (321)[-111] symmetric tilt boundary", "r²SCAN": 2.96, "PBEsol": 3.01, "RPBE": 2.7}, {"member": "Σ9 (114)[1-10] symmetric tilt boundary", "r²SCAN": 2.84, "PBEsol": 3.13, "RPBE": 2.66}, {"member": "Σ5 (210)[001] symmetric tilt boundary", "r²SCAN": 2.94, "PBEsol": 3.1, "RPBE": 2.7}, {"member": "Σ5 (310)[001] symmetric tilt boundary", "r²SCAN": 2.71, "PBEsol": 2.74, "RPBE": 2.48}], "agreement": {"margin": 0.05, "all methods": {"on_each_member's_sign": {"agree": 9, "disagree": 0}, "on_each_pair's_order": {"agree": 26, "disagree": 2, "too_close_to_tell": 8}}, "PBEsol against r²SCAN": {"on_each_member's_sign": {"agree": 9, "disagree": 0}, "on_each_pair's_order": {"agree": 27, "disagree": 2, "too_close_to_tell": 7}, "mean_difference": 0.198, "mean_absolute_difference_as_percent_of_the_mean_size": 6.5, "mean_absolute_difference_in_changes_between_members_as_percent_of_their_mean_size": 31.0}, "RPBE against r²SCAN": {"on_each_member's_sign": {"agree": 9, "disagree": 0}, "on_each_pair's_order": {"agree": 29, "disagree": 0, "too_close_to_tell": 7}, "mean_difference": -0.208, "mean_absolute_difference_as_percent_of_the_mean_size": 6.8, "mean_absolute_difference_in_changes_between_members_as_percent_of_their_mean_size": 13.6}}}, {"quantity": "segregation energy of the lowest state, in eV (negative where it's bound)", "methods_and_checks": ["r²SCAN forms and saddles in the DFT code, from a learned potential's search, with the other methods as single points on those structures, scaled to their own lattices. They're at 0 K, with one defect in a small periodic cell. Each activation energy counts from the lowest state in its own cell, so a boundary that binds the mover can have a higher one than the crystal and still carry more. H, B, C, N and O were made to travel only as interstitials. This sort missed its lab check, of activation energies in metals. Differences between guests in one metal were off by 0.41 eV, or 148% of their measured size. Differences between metals' self-diffusion were off by 0.50 eV, or 54% of their measured size. Most guests' measurements are of the triple product, which includes segregation, and were compared with the route's top over the guest in the perfect crystal. The median of three of our higher-energy boundaries stood for a polycrystal. Each was taken in its easiest direction, though a real polycrystal needs the harder ones too."], "members": [{"member": "Σ3 (111)[1-10] symmetric tilt boundary", "r²SCAN": -0.08, "PBEsol": -0.08, "RPBE": -0.07}, {"member": "Σ11 (113)[1-10] symmetric tilt boundary", "r²SCAN": -0.04, "PBEsol": -0.05, "RPBE": -0.04}, {"member": "Σ3 (112)[1-10] symmetric tilt boundary", "r²SCAN": -0.05, "PBEsol": -0.05, "RPBE": -0.05}, {"member": "Σ9 (221)[1-10] symmetric tilt boundary", "r²SCAN": -0.2, "PBEsol": -0.19, "RPBE": -0.18}, {"member": "Σ5 (001) twist boundary", "r²SCAN": -0.19, "PBEsol": -0.19, "RPBE": -0.17}, {"member": "Σ7 (321)[-111] symmetric tilt boundary", "r²SCAN": -0.01, "PBEsol": -0.01, "RPBE": -0.01}, {"member": "Σ9 (114)[1-10] symmetric tilt boundary", "r²SCAN": -0.34, "PBEsol": -0.41, "RPBE": -0.32}, {"member": "Σ5 (210)[001] symmetric tilt boundary", "r²SCAN": -0.09, "PBEsol": -0.1, "RPBE": -0.08}, {"member": "Σ5 (310)[001] symmetric tilt boundary", "r²SCAN": -0.28, "PBEsol": -0.27, "RPBE": -0.25}], "agreement": {"margin": 0.05, "all methods": {"on_each_member's_sign": {"agree": 6, "disagree": 0, "too_close_to_tell": 3}, "on_each_pair's_order": {"agree": 27, "disagree": 0, "too_close_to_tell": 9}}, "PBEsol against r²SCAN": {"on_each_member's_sign": {"agree": 6, "disagree": 0, "too_close_to_tell": 3}, "on_each_pair's_order": {"agree": 27, "disagree": 0, "too_close_to_tell": 9}, "mean_difference": -0.00778, "mean_absolute_difference_as_percent_of_the_mean_size": 8.6, "mean_absolute_difference_in_changes_between_members_as_percent_of_their_mean_size": 16.3}, "RPBE against r²SCAN": {"on_each_member's_sign": {"agree": 6, "disagree": 0, "too_close_to_tell": 3}, "on_each_pair's_order": {"agree": 27, "disagree": 0, "too_close_to_tell": 9}, "mean_difference": 0.0122, "mean_absolute_difference_as_percent_of_the_mean_size": 8.6, "mean_absolute_difference_in_changes_between_members_as_percent_of_their_mean_size": 9.4}}}, {"quantity": "activation energy in the easiest direction less the perfect crystal's, in eV", "methods_and_checks": ["r²SCAN forms and saddles in the DFT code, from a learned potential's search, with the other methods as single points on those structures, scaled to their own lattices. They're at 0 K, with one defect in a small periodic cell. Each activation energy counts from the lowest state in its own cell, so a boundary that binds the mover can have a higher one than the crystal and still carry more. H, B, C, N and O were made to travel only as interstitials. This sort missed its lab check, of activation energies in metals. Differences between guests in one metal were off by 0.41 eV, or 148% of their measured size. Differences between metals' self-diffusion were off by 0.50 eV, or 54% of their measured size. Most guests' measurements are of the triple product, which includes segregation, and were compared with the route's top over the guest in the perfect crystal. The median of three of our higher-energy boundaries stood for a polycrystal. Each was taken in its easiest direction, though a real polycrystal needs the harder ones too."], "members": [{"member": "Σ3 (111)[1-10] symmetric tilt boundary", "r²SCAN": -0.79, "PBEsol": -0.77, "RPBE": -0.73}, {"member": "Σ11 (113)[1-10] symmetric tilt boundary", "r²SCAN": -1.85, "PBEsol": -1.92, "RPBE": -1.73}, {"member": "Σ3 (112)[1-10] symmetric tilt boundary", "r²SCAN": -1.2, "PBEsol": -1.32, "RPBE": -1.21}, {"member": "Σ9 (221)[1-10] symmetric tilt boundary", "r²SCAN": -1.45, "PBEsol": -1.58, "RPBE": -1.39}, {"member": "Σ5 (001) twist boundary", "r²SCAN": -1.75, "PBEsol": -1.86, "RPBE": -1.66}, {"member": "Σ7 (321)[-111] symmetric tilt boundary", "r²SCAN": -1.67, "PBEsol": -1.95, "RPBE": -1.67}, {"member": "Σ9 (114)[1-10] symmetric tilt boundary", "r²SCAN": -1.79, "PBEsol": -1.83, "RPBE": -1.71}, {"member": "Σ5 (210)[001] symmetric tilt boundary", "r²SCAN": -1.7, "PBEsol": -1.86, "RPBE": -1.67}, {"member": "Σ5 (310)[001] symmetric tilt boundary", "r²SCAN": -1.92, "PBEsol": -2.23, "RPBE": -1.9}], "agreement": {"margin": 0.05, "all methods": {"on_each_member's_sign": {"agree": 9, "disagree": 0}, "on_each_pair's_order": {"agree": 28, "disagree": 2, "too_close_to_tell": 6}}, "PBEsol against r²SCAN": {"on_each_member's_sign": {"agree": 9, "disagree": 0}, "on_each_pair's_order": {"agree": 29, "disagree": 2, "too_close_to_tell": 5}, "mean_difference": -0.133, "mean_absolute_difference_as_percent_of_the_mean_size": 8.8, "mean_absolute_difference_in_changes_between_members_as_percent_of_their_mean_size": 31.0}, "RPBE against r²SCAN": {"on_each_member's_sign": {"agree": 9, "disagree": 0}, "on_each_pair's_order": {"agree": 29, "disagree": 0, "too_close_to_tell": 7}, "mean_difference": 0.05, "mean_absolute_difference_as_percent_of_the_mean_size": 3.3, "mean_absolute_difference_in_changes_between_members_as_percent_of_their_mean_size": 13.0}}}, {"quantity": "activation energy of that mover's dilute flux in the easiest direction less the perfect crystal's, in eV (with the segregation energy counted)", "methods_and_checks": ["r²SCAN forms and saddles in the DFT code, from a learned potential's search, with the other methods as single points on those structures, scaled to their own lattices. They're at 0 K, with one defect in a small periodic cell. Each activation energy counts from the lowest state in its own cell, so a boundary that binds the mover can have a higher one than the crystal and still carry more. H, B, C, N and O were made to travel only as interstitials. This sort missed its lab check, of activation energies in metals. Differences between guests in one metal were off by 0.41 eV, or 148% of their measured size. Differences between metals' self-diffusion were off by 0.50 eV, or 54% of their measured size. Most guests' measurements are of the triple product, which includes segregation, and were compared with the route's top over the guest in the perfect crystal. The median of three of our higher-energy boundaries stood for a polycrystal. Each was taken in its easiest direction, though a real polycrystal needs the harder ones too."], "members": [{"member": "Σ3 (111)[1-10] symmetric tilt boundary", "r²SCAN": -0.87, "PBEsol": -0.85, "RPBE": -0.8}, {"member": "Σ11 (113)[1-10] symmetric tilt boundary", "r²SCAN": -1.89, "PBEsol": -1.96, "RPBE": -1.77}, {"member": "Σ3 (112)[1-10] symmetric tilt boundary", "r²SCAN": -1.25, "PBEsol": -1.38, "RPBE": -1.26}, {"member": "Σ9 (221)[1-10] symmetric tilt boundary", "r²SCAN": -1.65, "PBEsol": -1.77, "RPBE": -1.57}, {"member": "Σ5 (001) twist boundary", "r²SCAN": -1.94, "PBEsol": -2.05, "RPBE": -1.83}, {"member": "Σ7 (321)[-111] symmetric tilt boundary", "r²SCAN": -1.68, "PBEsol": -1.96, "RPBE": -1.68}, {"member": "Σ9 (114)[1-10] symmetric tilt boundary", "r²SCAN": -2.13, "PBEsol": -2.25, "RPBE": -2.03}, {"member": "Σ5 (210)[001] symmetric tilt boundary", "r²SCAN": -1.79, "PBEsol": -1.95, "RPBE": -1.75}, {"member": "Σ5 (310)[001] symmetric tilt boundary", "r²SCAN": -2.2, "PBEsol": -2.5, "RPBE": -2.15}], "agreement": {"margin": 0.05, "all methods": {"on_each_member's_sign": {"agree": 9, "disagree": 0}, "on_each_pair's_order": {"agree": 31, "disagree": 0, "too_close_to_tell": 5}}, "PBEsol against r²SCAN": {"on_each_member's_sign": {"agree": 9, "disagree": 0}, "on_each_pair's_order": {"agree": 31, "disagree": 0, "too_close_to_tell": 5}, "mean_difference": -0.141, "mean_absolute_difference_as_percent_of_the_mean_size": 8.5, "mean_absolute_difference_in_changes_between_members_as_percent_of_their_mean_size": 23.1}, "RPBE against r²SCAN": {"on_each_member's_sign": {"agree": 9, "disagree": 0}, "on_each_pair's_order": {"agree": 33, "disagree": 0, "too_close_to_tell": 3}, "mean_difference": 0.0622, "mean_absolute_difference_as_percent_of_the_mean_size": 3.8, "mean_absolute_difference_in_changes_between_members_as_percent_of_their_mean_size": 11.4}}}]}